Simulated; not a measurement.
{"formula": "RaMn2P2", "space_group": "I4/mmm", "property": "effective masses", "method": {"name": "r²SCAN without spin–orbit coupling or phonons, as the bare bands' conductivity masses, averaged over each edge's carriers at 300 K", "program": "The DFT code and BoltzTraP2 26.3.1", "known_error": "We have no test on magnets, whose masses depend strongly on the functional."}, "notes": ["A carrier's mass is the harmonic mean over directions.", "The distance to the next band is the least at one k-point, among the states within 0.1 eV of the edge.", "The moments are held in their order, which a real crystal may have lost at 300 K. Another order, even of nearly the same energy, can halve or double a heavy mass.", "Coordinates of k are in the reciprocal axes of the conventional cell.", "The remaining notes are on the crystal's structure and ground state.", "Nearly all the compounds of Ra from which the hull is built are copies of like elements' compounds, so a missing competing phase is likelier than usual.", "r²SCAN can choose the wrong magnetic order, or give one to a crystal that really has none."], "caution": "Some of these results are doubtful; see the notes after them.", "values": {"electron_mass_mₑ": 0.42, "electron_masses_by_direction_mₑ": {"in the ab plane": 0.33, "along c": 0.87}, "electron_density_of_states_mass_mₑ": 0.76, "effective_density_of_conduction_states_at_300_K_per_cm3": 1.7e+19, "conduction_bottom_at": "near k = (0, 0, 0.67)", "distance_to_the_next_conduction_band_of_its_spin_eV": 0.18, "hole_mass_mₑ": 1.1, "hole_masses_by_direction_mₑ": {"in the ab plane": 1.2, "along c": 0.96}, "hole_density_of_states_mass_mₑ": 2.0, "effective_density_of_valence_states_at_300_K_per_cm3": 7.2e+19, "valence_top_at": "near k = (0.04, 0.04, 0)", "distance_to_the_next_valence_band_of_its_spin_eV": 0.0}, "structure": {"cell": {"a": 4.08, "c": 13.367}, "sites": [["Ra", "2a", 0, 0, 0], ["Mn", "4d", 0, 0.5, 0.25], ["P", "4e", 0, 0, 0.3513]], "relaxed_in": "r²SCAN", "starting_structure": "a guess, made by putting other elements into another crystal's structure, with its cell estimated from like compounds, by learned potentials and a fit to DFT's volumes"}, "ground_state": {"method": "r²SCAN", "program": "dft", "energy_above_hull_meV_per_atom": 0, "magnetic_order": "antiferromagnetic"}, "notes_on_the_results": {"notes": ["HSE06 puts the conduction bottom at zone-boundary point k = (0, 0, 1), so the electrons' masses may differ from these.", "The gap of these bands, 0.63 eV, is well under HSE06's, 1.13, but HSE06 can overstate the gaps of such compounds, so either may be the nearer.", "The remaining notes are on the crystal's structure and ground state.", "Without a U, the gap in r²SCAN of a compound with moments on an open d shell can be several times too narrow."]}, "run_times": {"this_property": ["r²SCAN single point with band energies, 2 runs (5 atoms, 400 k-points, spin-polarised): 56 s (bands at 1 k-point) and 77 s (bands at 60 k-points) on 4 vCPUs (Intel Xeon).", "r²SCAN single point with band energies, 5 runs (5 atoms, 400 k-points, spin-polarised): from 14 s (bands at 254 k-points) to 23 s (bands at 234 k-points) on 16 vCPUs, summing to 92 s.", "BoltzTraP2, band interpolation and Boltzmann transport (5 atoms, 10 bands, 754 irreducible k-points): 36 s on 4 vCPUs (Intel Xeon).", "Together these used 36 vCPU-minutes."]}}